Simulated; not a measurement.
{"property": "local vibrational modes of a defect", "host": "4H-SiC", "formula": "SiC", "defect": "a vacancy of Si paired with an interstitial F", "symbol": "v_Si–F_i", "charge": "-2", "space_group_of_the_host": "P6_3mc", "series": ["Local modes of an interstitial F paired with another defect, in 4H-SiC", "Local modes of v_Si–F_i in 4H-SiC, by charge", "Local modes of v_Si–F_i(-2) across hosts"], "method": "Every value is calculated by DFT, and not measured, in the plane-wave PAW program VASP 6.6.1, and is in the meta-GGA r²SCAN unless it's under another method's name. The cell has 96 sites, on the lattice of r²SCAN in our DFT code, with one mean-value k-point, a cutoff of 500 eV and the PAW files C_GW_new, F_GW_new and Si. Its charge has a uniform background, and its forces no correction for that. Each run began with a rough one in PBEsol, from neutral atoms, whose mismatch in charge can set off a BRMIX warning there. The form and spin that it starts from were the lowest at this charge in HSE06, in a search of many sites, shapes and spins in our DFT code, on an earlier build, in which this charge is stable for some Fermi levels. That leaves out states whose carrier spreads into the host's bands. Such a search misses a lower form in about 4% of cases. r²SCAN relaxed that start, and moved the light atom (F#1) by ±0.02 Å along three axes. The other force constants began as the perfect supercell's in r²SCAN, with guessed springs for new bonds. Those that a local mode needs were then calculated, by further moves along it, until at least 95% of it lay along calculated moves. That analysis is by our own code. To compare methods, the screened hybrid HSE06 and the GGAs PBEsol and RPBE were each set to relax the defect in that cell, and to move it there along the highest of those modes, up to three (only the highest of a degenerate set), allowing for a small change in their shape. All keep that one lattice. Each method's own would change its values. There is no dispersion term, spin–orbit coupling, temperature or zero-point expansion of the lattice.", "lab_check": "For modes of heavier atoms, r²SCAN passed a check against 45 measured lines in semiconductors, with none in an oxide. It found no mode for one. Its harmonic values of the rest were 2.0% off on average and 9% at worst, and its changes between defects in one host were 8% off, with the right sign in 269 of the 270 that were over 3%. HSE06 was about 2% off, and PBEsol and RPBE 3 to 4% too low. Over both H and heavier atoms, 45 isotope shifts were 4.6% off. Most of the measured lines were read in abstracts, reviews and tables, and no mode in a gap of the host's bands was among them.", "known_error": "In 95 defects in oxides, nitrides and other crystals with wide gaps, a cell of about twice this size changed local modes by 0.5% on average and 2.6% at most, but for one that relaxed otherwise. A 2×2×2 k-mesh changed those of about 120 defects by 0.2% on average and 3% at most. Harder PAW files at 950 eV changed 115 defects' modes by 0.5% on average and 7% at most. Moving every atom changed three defects' by at most 0.2%. A mode near a band's edge can count as local in one cell and not in another, and one can be missed if it's weakly localised, above all in a gap, or if it lies mostly on a displaced neighbour. Under 1,000 cm⁻¹ HSE06's values, which come from its forces, are now and then rough. ", "definitions": "A local mode here lies outside the perfect crystal's phonon bands (over 1% above their top, or in a gap and 2.5% clear of them), and has at least 30% of its kinetic energy on the light atoms and their neighbours. The defect's other atoms may have modes of their own, which are given apart, and only where they were calculated and lie over 2% above the bands. The point group is that of the atoms within about 3 Å of the defect, to 0.05 Å. Modes that it makes degenerate are given as one, at their mean, since the cell's shape and its k-points can split them, and can lower the point group too. Wavenumbers are harmonic unless they're called anharmonic, and are for each element's commonest isotope. Whether a mode shows in infrared absorption or Raman scattering isn't calculated. A light atom's force constants and own wavenumbers are with every other atom held, along its three principal axes, and aren't lines of a spectrum. Its quartiles are those of the wavenumbers among which its kinetic energy along that axis is shared once all atoms move. Inside the host's bands these are rough, since they rest mostly on the perfect crystal's force constants, and are no sharp lines. A small v is a vacancy.", "structure_in_r²SCAN": {"shape": "One F lies 0.70 Å from a 4-fold site of Si, with 1 C at 1.43 Å.", "point_group": "Cs", "atoms_Å": {"F#1": "0.000 0.000 0.000", "C#2": "-0.008 0.153 1.417", "C#3": "-0.009 -1.881 -1.426"}, "largest_force_left_eV/Å": 0.007}, "electrons_in_r²SCAN": {"net_spin_μB": 1, "moments_in_the_atoms'_spheres_μB": {"C#3": 0.4}, "least_gap_within_one_spin_at_the_k_point_eV": 0.55, "energies_of_other_net_spins_above_it_unrelaxed_eV": {"3 μB": 1.59}}, "top_of_the_host's_phonon_bands_in_r²SCAN": "956 cm⁻¹, from the force constants of a perfect cell of 160 sites. Those lack the long-range field of the longest longitudinal optical waves, which may lie higher, or in a gap. Without that field a gap among the optical bands can also close, and a mode in it then isn't listed.", "local_modes": [{"r²SCAN_wavenumber_cm⁻¹": 968, "degeneracy": 1, "lies": "1% above the host's phonon bands, but so near them that the longest longitudinal optical waves, which the cell lacks, may reach it", "motion": "It mainly stretches C#2–F#1.", "shares_of_its_kinetic_energy": {"C#2": 0.6, "F#1": 0.31}, "moves_for_a_longest_of_1": {"F#1": "0.00 -0.04 -0.57", "C#2": "-0.02 0.15 0.99", "C#3": "0.00 0.04 -0.06"}, "changes_of_bonds_with_those_moves": {"F#1–C#2": 1.57}, "direction_of_F#1's_move": "4° from the c axis", "isotopes_in_r²SCAN": [{"change": "¹³C in place of ¹²C at C#2", "no_value": "It then mixes with other modes, or no longer counts as local."}], "by_method_cm⁻¹": {"r²SCAN": 968, "HSE06": 1040, "PBEsol": 953, "RPBE": 935}, "methods'_range_as_%_of_their_mean": 10.8}], "light_atoms_in_r²SCAN": [{"atom": "F#1", "neighbours_Å": {"C#2": 1.425}, "principal_axes": [{"axis": "0.00 0.07 1.00", "force_constant_eV/Å²": 30.1, "own_wavenumber_cm⁻¹": 656, "quartiles_cm⁻¹": [310, 490, 970]}, {"axis": "-0.04 1.00 -0.07", "force_constant_eV/Å²": 4.18, "own_wavenumber_cm⁻¹": 245, "quartiles_cm⁻¹": [170, 170, 260]}, {"axis": "1.00 0.04 0.00", "force_constant_eV/Å²": 2.79, "own_wavenumber_cm⁻¹": 200, "quartiles_cm⁻¹": [150, 150, 150]}]}], "bonds_by_method_Å": {"F#1–C#2": {"r²SCAN": 1.425, "HSE06": 1.406, "PBEsol": 1.422, "RPBE": 1.435}}, "host_crystal": {"primitive_cell_Å": ["3.0779 0.0000 0.0000", "-1.5390 2.6655 0.0000", "0.0000 0.0000 10.0772"], "supercell_matrices": {"96 sites": [[4, 2, 0], [-2, 2, 0], [1, 2, 1]]}}, "run_times": ["r²SCAN relaxation, force constants and local modes, in VASP, in the small cell (96 atoms): 2,514 s on 16 vCPUs (AMD EPYC).", "HSE06 relaxation and displacements, in VASP, in the small cell (96 atoms): 1,446 s on 32 vCPUs (Intel Xeon).", "PBEsol relaxation and displacements, in VASP, in the small cell (96 atoms): 574 s on 16 vCPUs (AMD EPYC).", "RPBE relaxation and displacements, in VASP, in the small cell (96 atoms): 605 s on 16 vCPUs (AMD EPYC).", "r²SCAN single point at another spin, in VASP, in the small cell (96 atoms): 172 s on 16 vCPUs (AMD EPYC)."]}